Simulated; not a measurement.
{"property": "nucleation of a metal on a surface: a small cluster, flat against heaped", "metal": "Rh", "atoms": 6, "substrate": "bare TiC(100)", "series": ["Rh clusters on bare TiC(100), by the number of atoms", "Clusters of 6 atoms on bare TiC(100), by the metal", "Clusters of 6 Rh atoms, by the substrate"], "slab": "The slab was cut from the bulk crystal, with 4 atomic layers. The lowest 2 are held at the bulk's places. Its cell has 104 atoms. ", "method": "Plane-wave PAW DFT, with a dipole correction, a 3×3 k-mesh and 0.15 eV of Gaussian smearing, from which the energies are extrapolated to none. r²SCAN+rVV10 (cutoff 450 eV) chose the structures. RPBE (420 eV) and PBEsol (420 eV) relaxed those again wherever they give a value, with no wider search. All are on r²SCAN+rVV10's lattice. In the DFT code each final energy had a search for lower electronic states with collinear spins, which doesn't try every magnetic order. There is no spin–orbit, zero-point or thermal term, and no vibrations were calculated. The free atom is in each method's lowest state, which needn't be the real atom's.", "search": "The learned potentials PET-MAD-S v1.6.0 and PET-OMat-S v1.0.0 (with D3) and a third one relaxed 490 random, grown and altered starts, and any that split or came within 4.3 Å of its periodic image was dropped. r²SCAN+rVV10 at 450 eV on a 2×2 k-mesh shifted off Γ began to relax 24 of their low structures, and went on with 2, of which 2 had the full settings. A potential also chose some of the relaxations' steps, but every structure here ends on DFT's own forces (at most 0.06 eV/Å, or 0.08 in the other relaxed methods).", "definitions": "A cluster is heaped if an atom sits on top of others, or stands over 1.2 Å above one and clearly further from the slab, so an upright one counts. Any other is called flat, and can be tilted, puckered or even three-dimensional. Either may be a saddle. One under which a bond of the slab has parted counts apart, as reacted. Reactions, alloying and defects weren't searched for. But for their difference, the energies are of the lower of flat and heaped, and a positive binding is a gain.", "known_errors": "This method missed our own marks against measurements. In r²SCAN+rVV10, dimers' binding on metals had a median error of 47% (0.09 eV; always guessing the measured median gives 34%), too strong in 6 of 14, with the right sign in 10 of 11 changes over 0.1 eV. Lone atoms' binding, nearly all on metals, had a median error of 26% (0.53 eV; always guessing the measured median gives 15%), too strong in 21 of 26, with the right sign in 48 of 62 changes over 0.1 eV. Whether the flat cluster of six is the lower gave the observed wetting in 50 of 59 pairs, and wrongly said 'wets' in 9 and 'does not wet' in 0, while guessing that metals alone are wetted gets 50. No nitride, silica or passivated face was among these. A search of twice the effort from another seed, on 25 random pairs of this sort, ended over 0.1 eV lower for 8 of 129 structures and as much higher for 1 (by at most 1.2 eV, or 11% of that one's binding against free atoms). It found 6 forms that the first hadn't, and missed 3. With a denser mesh (and a metal one layer thicker) or a wider sheet, the binding per atom of 12 clusters of four against free atoms moved by at most 0.09 eV (2%). Heaped less flat moved by at most 0.11 eV (10% of its mean size), but for one case whose new search missed the lowest heap, by 2.0 eV.", "doubts": ["Some of these results are doubtful; see the notes after them."], "energies_eV": {"heaped less flat, for the whole cluster (positive if flat is lower)": {"r²SCAN+rVV10": 0.94, "RPBE": 0.88, "PBEsol": 1.13}, "binding per atom, against lone adatoms": {"r²SCAN+rVV10": 0.75, "RPBE": 0.68, "PBEsol": 0.78}, "binding of the last atom, against a lone adatom": {"r²SCAN+rVV10": 1.31, "RPBE": 1.2, "PBEsol": 1.41}, "energy per atom over the bulk metal": {"r²SCAN+rVV10": 0.88, "RPBE": 0.67, "PBEsol": 0.83}, "binding per atom, against free atoms": {"r²SCAN+rVV10": 4.91, "RPBE": 4.32, "PBEsol": 5.85}, "binding against two clusters, of 4 and 2 atoms": {"r²SCAN+rVV10": 1.39, "RPBE": 1.22, "PBEsol": 1.47}, "binding against two clusters, of 3 and 3 atoms": {"r²SCAN+rVV10": 1.6, "RPBE": 1.31, "PBEsol": 1.78}}, "agreement_on_the_sign": {"heaped less flat, for the whole cluster (positive if flat is lower)": "all 3 methods agree", "binding per atom, against lone adatoms": "all 3 methods agree"}, "structures_in_r²SCAN+rVV10": {"surface_cell_ang": [[11.02, 0.0], [0.0, 11.02]], "flat": {"shape": "planar", "raised_atoms": 0, "distances_between_neighbours_ang": [2.56, 2.56, 2.6, 2.6, 2.6, 2.6, 2.62], "each_atom's_nearest_in_the_slab_ang": ["C 1.94", "C 1.94", "C 1.92", "C 1.92", "C 1.94", "C 1.94"], "heights_over_the_clean_slab's_highest_atom_but_H_ang": [1.87, 1.87, 1.82, 1.82, 1.87, 1.87], "largest_move_of_a_slab_atom_but_H_ang": 0.09, "bader_charge_e": -0.97, "atoms'_Hirshfeld_moments_muB": [0.3, 0.3, 0.0, 0.0, -0.3, -0.3], "moment_of_the_cell_muB": 0.0, "work_function_eV": 4.05, "binding_within_the_cluster_lifted_off_and_frozen_eV": 13.13, "binding_of_that_frozen_cluster_to_the_slab_eV": 16.31, "distance_to_its_periodic_image_ang": 5.3, "atoms_from_its_middle_ang": ["Rh 2.87 -0.38 0.02", "Rh 1.45 -2.51 0.02", "Rh 0.73 1.09 -0.03", "Rh -0.73 -1.09 -0.03", "Rh -1.45 2.51 0.02", "Rh -2.87 0.38 0.02"], "nearest_slab_atoms_ang": ["C -0.86 -1.29 -1.94", "C 0.86 1.29 -1.94", "C -1.70 2.98 -1.85", "C -3.42 0.42 -1.84", "C 3.42 -0.42 -1.84", "C 1.70 -2.98 -1.85", "Ti -1.27 0.85 -1.99", "Ti 1.27 -0.85 -1.99", "Ti 0.46 3.45 -1.95", "Ti -0.46 -3.45 -1.95", "Ti 3.01 1.77 -1.94", "Ti -3.01 -1.77 -1.94", "Ti 3.87 -2.59 -1.95", "Ti -3.87 2.59 -1.95", "Ti 5.51 0.00 -1.92", "Ti -2.14 5.10 -1.95", "Ti 2.14 -5.11 -1.95"]}, "heaped": {"shape": "three-dimensional", "raised_atoms": 1, "distances_between_neighbours_ang": [2.5, 2.52, 2.55, 2.55, 2.57, 2.62, 2.63, 2.64, 2.76], "each_atom's_nearest_in_the_slab_ang": ["C 1.97", "C 1.95", "C 1.97", "C 1.94", "Ti 3.67", "C 1.91"], "heights_over_the_clean_slab's_highest_atom_but_H_ang": [1.89, 1.87, 1.89, 1.85, 3.56, 1.84], "largest_move_of_a_slab_atom_but_H_ang": 0.08, "bader_charge_e": -0.85, "atoms'_Hirshfeld_moments_muB": [0.9, 0.7, 0.9, 0.7, 1.2, 0.3], "moment_of_the_cell_muB": 5.0, "work_function_eV": 4.26, "binding_within_the_cluster_lifted_off_and_frozen_eV": 14.19, "binding_of_that_frozen_cluster_to_the_slab_eV": 14.31, "distance_to_its_periodic_image_ang": 5.1, "atoms_from_its_middle_ang": ["Rh -2.55 -0.18 -0.26", "Rh -1.09 1.99 -0.28", "Rh -0.35 -1.65 -0.26", "Rh 1.21 0.46 -0.30", "Rh -0.66 0.21 1.41", "Rh 3.43 -0.84 -0.31"], "nearest_slab_atoms_ang": ["C 3.91 -1.08 -2.14", "C 1.36 0.65 -2.22", "C -1.19 2.36 -2.20", "C -0.33 -1.96 -2.21", "C -2.92 -0.23 -2.19", "Ti 1.77 -1.56 -2.23", "Ti -0.77 0.20 -2.26", "Ti 3.51 1.11 -2.21", "Ti 0.95 2.80 -2.24", "Ti -2.49 -2.40 -2.22", "Ti -3.35 1.94 -2.22", "Ti 0.09 -4.08 -2.25", "Ti -5.00 -0.65 -2.23", "Ti -1.63 4.47 -2.25", "Ti 4.33 -3.24 -2.24"]}}, "lone_adatom": {"binding_against_the_free_atom_eV": {"r²SCAN+rVV10": 4.16, "RPBE": 3.64, "PBEsol": 5.07}, "in_r²SCAN+rVV10": {"each_atom's_nearest_in_the_slab_ang": ["C 2.09, C 2.09"], "heights_over_the_clean_slab's_highest_atom_but_H_ang": [1.61], "largest_move_of_a_slab_atom_but_H_ang": 0.16, "bader_charge_e": -0.06, "atoms'_Hirshfeld_moments_muB": [0.0], "moment_of_the_cell_muB": 0.0, "work_function_eV": 4.18}}, "free_atom's_unpaired_electrons": {"r²SCAN+rVV10": 3.0, "RPBE": 3.0, "PBEsol": 3.0}, "bulk_metal_cohesive_energy_eV": {"r²SCAN+rVV10": 5.79, "RPBE": 4.99, "PBEsol": 6.68}, "clean_slab_in_r²SCAN+rVV10": {"work_function_eV": 4.5}, "other_runs": "Those of the lone adatom, the clean slab and the other references are in this pair's record of two atoms, and each smaller cluster's in its own.", "notes_on_the_results": {"doubts": ["With 5 and 6 Rh a learned potential gave a lower structure that came too near its periodic image, such as an endless chain, so a larger cell may hold a lower and longer shape.", "With 3, 4 and 5 Rh a reacted structure lies lower in r²SCAN+rVV10, so the intact ones that the energies use are only metastable.", "The program questioned the state or energy of the flat cluster in r²SCAN+rVV10 (unconfirmed_state)."]}, "run_times": ["relaxations with a learned potential, and not DFT, 5 runs (110 atoms): 1 to 26 s each on one shared H100.", "search for a cluster's structures on the learned potential PET-MAD-S v1.6.0 (110 atoms): 469 s on 8 vCPUs (AMD EPYC).", "search for a cluster's structures on the learned potential PET-OMat-S v1.0.0 (110 atoms): 261 s on 8 vCPUs (Intel Xeon).", "r²SCAN+rVV10 points of a first look at a cluster, in the DFT code, 12 runs (110 atoms): 112 to 277 s each on 16 vCPUs (AMD EPYC, Intel Xeon).", "r²SCAN+rVV10 points of a first look at a cluster (first steps chosen on PET-MAD-S v1.6.0, corrected to them), in the DFT code, 9 runs (110 atoms): 127 to 364 s each on 16 vCPUs (AMD EPYC, Intel Xeon).", "r²SCAN+rVV10 points of a first look at a cluster (first steps chosen on PET-OMat-S v1.0.0, corrected to them), in the DFT code, 3 runs (110 atoms): 150 to 264 s each on 16 vCPUs (Intel Xeon).", "r²SCAN+rVV10 points that relax a cluster (first steps chosen on PET-OMat-S v1.0.0, corrected to them), in the DFT code (110 atoms): 266 s on 16 vCPUs (AMD EPYC).", "r²SCAN+rVV10 points that relax a cluster, with the search for lower states (first steps chosen on PET-MAD-S v1.6.0, corrected to them), in the DFT code (110 atoms): 1,533 s on 32 vCPUs (Intel Xeon).", "r²SCAN+rVV10 points that relax a cluster, with the search for lower states (first steps chosen on PET-OMat-S v1.0.0, corrected to them), in the DFT code (110 atoms): 755 s on 32 vCPUs (AMD EPYC).", "RPBE points that relax a cluster, with the search for lower states (first steps chosen on PET-MAD-S v1.6.0, corrected to them), in the DFT code (110 atoms): 254 s on 32 vCPUs (AMD EPYC).", "PBEsol points that relax a cluster, with the search for lower states (first steps chosen on PET-MAD-S v1.6.0, corrected to them), in the DFT code (110 atoms): 208 s on 32 vCPUs (AMD EPYC).", "r²SCAN+rVV10 single points of a cluster lifted off its slab, with the search for lower states, in the DFT code, 2 runs (6 atoms): 604 to 1,096 s each on 8 vCPUs (AMD EPYC).", "RPBE points that relax a cluster, with the search for lower states (first steps chosen on PET-OMat-S v1.0.0, corrected to them), in the DFT code (110 atoms): 577 s on 32 vCPUs (AMD EPYC).", "PBEsol points that relax a cluster, with the search for lower states (first steps chosen on PET-OMat-S v1.0.0, corrected to them), in the DFT code (110 atoms): 561 s on 32 vCPUs (AMD EPYC)."]}